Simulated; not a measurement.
{"material": "Cmcm ZrSi(010) on Fd-3m La₂Hf₂O₇(110)", "family": "metals on semiconductors and insulators", "design": {"substrate": "La2Hf2O7", "film": "ZrSi", "fit": 1}, "method": "One abrupt interface between two stoichiometric slabs in vacuum, at 0 K, with the film strained to the substrate. Indices are on the axes of each space group's standard setting. Each crystal was relaxed beforehand in r²SCAN+rVV10 in VASP. The learned potential PET-MAD ranked its faces and endings, and with D3 chose the arrangement, and but for magnetic metals and some other magnets set the film's thinning and inner displacements and each slab's far face, which DFT holds as they are. r²SCAN+rVV10 in our DFT code (PAW, 480 eV, dipole correction) relaxed up to 6 Å on each side of the interface, and the same atoms of each slab alone, for up to three pairs of endings. The values are those of the pair with the highest work of separation less the cost of its two cuts, which is the potential's less what the bare slabs gain in DFT. Band edges are those of the unstrained bulk crystals in HSE06, plus any spin–orbit shift from r²SCAN in VASP, lined up by the atoms' potentials in each slab's middle, and followed to the interface along any field there.", "check_against_measurements": {"summary": "The barriers were compared with published measurements on 249 pairs, whatever face was measured and with a pair's two barriers related by its measured gap, and were 0.45 eV off for electrons and 0.53 for holes (root mean square), with the largest misses on wide gaps. Their differences between two substrates under one metal beat predicting none, though for electrons only narrowly without the gaps of over 5 eV, but those between two metals on one substrate didn't: they were 0.44 eV off against 0.38, though 70% of those measured at 0.2 eV or more had the right sign. The works were compared with those of 62 pairs, mostly from liquid drops on ceramics or glass and then raised by 28% (the median by which the solid metals' calculated surface energies exceed their liquids' measured surface tensions), and were 0.76 J/m² too high on average, most of all on nitrides, SiC and diamond, and their differences were worse than predicting none (1.04 against 0.54 J/m²). The dipole is unchecked. Where two metals' barriers were calculated to differ by 0.65 eV or more, the measured difference was typically a third of that, so a ranking of metals is the calculation's, and may not hold in real contacts. The 25 electron barriers that were calculated at 0.6 eV or less, with 1.5 eV or more for holes, were 0.5 eV too low on average. About a fifth of the library was added after this comparison: most of its magnets, ordered alloys and semimetals, every crystal of over 24 atoms, and those with Pr, Nd or a noble gas. Eleven electron barriers with those metals, seven of them Cr's, were then 0.77 eV off, or 0.43 without Cr on BN, which was 2.2 eV too low. Three more were stopped unfinished.", "properties": {"electron barrier": {"bar": "missed, with an error in a change of substrate of 0.63 eV, against a bar of 0.40 and 1.31 for predicting no change", "least_change_taken_as_resolved": "0.65 eV"}, "hole barrier": {"bar": "missed, with an error in a change of substrate of 0.80 eV, against a bar of 0.40 and 1.71 for predicting no change", "least_change_taken_as_resolved": "0.8 eV"}}, "failed": {"a barrier's change between two metals on one substrate": "an error of 0.44 eV, against a bar of 0.40 and 0.38 for predicting no change", "work of separation": "an error in a change of 1.04 J/m², against a bar of 0.45 and 0.54 for predicting no change"}}, "known_limit": "Against measurements of liquid metals on crystals with a gap, this method's works of separation did worse than predicting no change. They are those of ideal, clean faces, and can be many times the measured ones, above all on diamond, SiC and nitrides. Our DFT code often warns that a k-mesh, which is shifted off Γ, lacks the crystal's symmetry. For 107 bulk crystals with that warning, the HSE06 gaps were within 0.1 eV of VASP's. Its effect on the slabs is untested.", "warnings": ["Nothing tests how far the two crystals would react in time, or whether this interface could be grown. Other faces, endings or oxygen contents can give very different values."], "caution": "Some of these results are doubtful; see the notes after them.", "substrate": {"formula": "La2Hf2O7", "space_group": "Fd-3m", "lattice_lengths_A": [10.736, 10.736, 10.736], "face": "(110)", "cells_in_the_ending": 1, "outer_planes_before_relaxing": "O₂, LaHf at 0.3 Å, O₂ at 0.7 Å, La₂Hf₂O₆ at 2.2 Å (the cut goes through a plane of O₄, and leaves it partly filled, with O₂)", "on_the_relaxed_bare_face": "each element's outermost atom lies at a depth of 0.0 Å for O, 0.2 Å for La and 0.3 Å for Hf", "hse06_gap_eV": 5.9, "r2scan_rvv10_gap_without_spin_orbit_coupling_eV": 4.76, "spin_orbit_coupling_included": true, "bare_ionisation_energy_eV": 6.66, "bare_electron_affinity_eV": 0.76}, "film": {"formula": "ZrSi", "space_group": "Cmcm", "lattice_lengths_A": [3.763, 9.933, 3.751], "face": "(010)", "cells_in_the_ending": 1, "outer_planes_before_relaxing": "Si, Zr at 0.7 Å, Zr at 2.7 Å", "on_the_relaxed_bare_face": "each element's outermost atom lies at a depth of 0.0 Å for Si and 0.6 Å for Zr", "note": "The lattice lengths are the unstrained crystal's, and the bare levels the strained film's.", "bare_work_function_eV": 4.54}, "fit": "6 cells of ZrSi(010) on 1 of La₂Hf₂O₇(110), with [100] along [1-10], in 81.5 Å² and 182 atoms; the film is strained by +0.9% and −4.6% in the plane and +0.6% along its normal", "values": {"electron_barrier_eV": 2.29, "hole_barrier_eV": 3.61, "work_of_separation_J_per_m2": 0.95, "shortest_distance_across_A": 2.04, "interface_dipole_eV": 1.49}, "standard_errors": {}, "definitions": {"electron_barrier_eV": "The substrate's conduction edge less the Fermi level.", "hole_barrier_eV": "The Fermi level less the substrate's valence edge.", "work_of_separation_J_per_m2": "The energy to part the interface into two relaxed slabs, with the film still strained.", "shortest_distance_across_A": "The shortest distance between an atom of the substrate and one of the film.", "interface_dipole_eV": "How far joining raises the film's levels against the substrate's, from where a common vacuum level puts them."}, "search": ["the learned potential PET-MAD, with D3's dispersion, relaxed 32 placings, and has a work of separation of 0.93 J/m² for this one", "La₂Hf₂O₇ ends, before relaxing and in one cell of its face, in O₂, LaHf at 0.3 Å, O₂ at 0.7 Å, La₂Hf₂O₆ at 2.2 Å (the cut goes through a plane of O₄, and leaves it partly filled, with O₂)", "ZrSi ends, before relaxing and in one cell of its face, in Si, Zr at 0.7 Å, Zr at 2.7 Å"], "other_endings": [], "bonding": "shortest distance across 2.04 Å (Zr–O, the film's atom first); contacts within 1.17 times their covalent radii and 0.7 Å of both atoms' shortest: Zr–O 2.5 per nm² at 2.04 Å, Si–Hf 1.2 per nm² at 2.73 Å, Si–La 1.2 per nm² at 2.88 Å", "structure": {"cell_A": [[7.592, 0.0, 0.0], [0.0, 10.736, 0.0], [0.0, 0.0, 48.0]], "symbols": "O O La Hf O O La La Hf Hf O O O O O O O O O O La La Hf Hf O O O O La La Hf Hf O O O O O O O O O O La La Hf Hf O O O O La La Hf Hf O O O O O O O O O O La La Hf Hf O O O O La La Hf Hf O O O O O O O O O O La La Hf Hf O O O O La La Hf Hf O O O O O O O O La Hf O O Si Zr Zr Si Si Zr Zr Si Si Zr Zr Si Si Zr Zr Si Si Zr Zr Si Si Zr Zr Si Si Zr Zr Si Si Zr Zr Si Si Zr Zr Si Si Zr Zr Si Si Zr Zr Si Si Zr Zr Si Si Zr Zr Si Si Zr Zr Si Si Zr Zr Si Si Zr Zr Si Si Zr Zr Si Si Zr Zr Si", "substrate_atoms": 110, "positions_from_the_learned_potential_A": [[5.9, 8.11, 6.66], [1.69, 8.11, 6.65], [3.79, 9.57, 6.86], [7.59, 9.23, 6.99], [1.48, 0.01, 7.21], [6.12, 0.01, 7.21], [1.92, 6.7, 8.62], [5.67, 6.7, 8.62], [1.8, 1.2, 8.81], [5.79, 1.2, 8.81], [3.79, 8.3, 8.68], [0.0, 5.51, 8.76], [0.0, 2.12, 8.74], [3.8, 0.72, 8.49], [0.0, 8.55, 8.81], [3.8, 5.18, 8.73], [1.58, 10.7, 10.31], [2.26, 2.7, 10.18], [5.34, 2.7, 10.17], [6.01, 10.7, 10.32], [7.59, 4.04, 10.48], [3.8, 9.26, 10.72], [7.59, 9.32, 10.7], [3.79, 4.1, 10.5], [6.01, 8.07, 10.99], [5.35, 5.36, 11.0], [2.24, 5.36, 11.0], [1.58, 8.07, 10.99], [5.69, 1.34, 12.52], [1.9, 1.34, 12.52], [5.69, 6.71, 12.52], [1.9, 6.71, 12.52], [7.59, 2.68, 12.52], [3.8, 10.74, 12.52], [3.8, 7.57, 12.52], [0.0, 5.85, 12.52], [3.8, 3.16, 12.52], [0.0, 10.26, 12.52], [5.35, 5.37, 14.08], [6.03, 8.05, 14.08], [1.56, 8.05, 14.08], [2.24, 5.37, 14.08], [3.8, 9.39, 14.42], [0.0, 4.03, 14.42], [3.8, 4.03, 14.42], [0.0, 9.39, 14.42], [2.24, 2.68, 14.76], [1.56, 10.74, 14.76], [6.03, 10.74, 14.76], [5.35, 2.68, 14.76], [1.9, 6.71, 16.32], [5.69, 6.71, 16.32], [1.9, 1.34, 16.32], [5.69, 1.34, 16.32], [3.8, 8.05, 16.32], [0.0, 5.37, 16.32], [0.0, 2.2, 16.32], [3.8, 0.48, 16.32], [0.0, 8.53, 16.32], [3.8, 4.89, 16.32], [1.56, 0.0, 17.88], [2.24, 2.68, 17.88], [5.35, 2.68, 17.88], [6.03, 0.0, 17.88], [0.0, 4.03, 18.22], [3.8, 9.39, 18.22], [0.0, 9.39, 18.22], [3.8, 4.03, 18.22], [6.03, 8.05, 18.56], [5.35, 5.37, 18.56], [2.24, 5.37, 18.56], [1.56, 8.05, 18.56], [5.66, 1.42, 20.08], [1.91, 1.4, 20.08], [5.71, 6.67, 20.1], [1.88, 6.67, 20.1], [7.59, 2.7, 20.14], [3.79, 0.01, 20.11], [3.8, 7.55, 20.1], [0.0, 5.84, 20.09], [3.8, 3.18, 20.14], [0.01, 10.26, 20.15], [5.35, 5.37, 21.65], [6.04, 8.06, 21.64], [1.56, 8.05, 21.65], [2.24, 5.37, 21.65], [3.81, 9.19, 21.85], [0.0, 4.08, 22.13], [3.8, 4.1, 22.13], [0.0, 9.32, 21.98], [2.21, 2.73, 22.39], [1.62, 10.71, 22.38], [5.97, 10.71, 22.38], [5.38, 2.73, 22.39], [1.94, 6.64, 24.03], [5.64, 6.62, 24.07], [1.81, 1.31, 23.8], [5.79, 1.3, 23.8], [3.8, 8.19, 23.89], [7.59, 5.5, 23.87], [0.0, 2.2, 23.94], [3.8, 1.07, 24.23], [7.59, 8.55, 23.92], [3.79, 5.11, 23.91], [1.52, 0.01, 25.38], [6.08, 0.01, 25.37], [3.8, 9.79, 25.59], [0.01, 9.4, 25.72], [5.86, 8.05, 26.05], [1.73, 8.05, 26.05], [1.9, 0.52, 41.35], [3.8, 2.31, 40.8], [1.9, 0.52, 38.63], [3.8, 2.31, 38.02], [3.8, 0.52, 36.43], [1.9, 2.31, 35.76], [3.8, 0.52, 33.68], [1.9, 2.31, 33.01], [1.9, 0.53, 31.43], [3.8, 2.31, 30.79], [1.89, 0.55, 28.62], [3.8, 2.26, 27.97], [5.7, 0.52, 41.35], [0.0, 2.31, 40.8], [5.7, 0.52, 38.63], [0.0, 2.31, 38.02], [0.0, 0.52, 36.43], [5.7, 2.31, 35.76], [0.0, 0.52, 33.68], [5.7, 2.31, 33.01], [5.7, 0.53, 31.43], [0.0, 2.31, 30.81], [5.7, 0.55, 28.63], [7.59, 2.31, 28.04], [1.9, 4.1, 41.35], [3.8, 5.89, 40.8], [1.9, 4.1, 38.63], [3.8, 5.89, 38.02], [3.8, 4.1, 36.43], [1.9, 5.89, 35.76], [3.8, 4.1, 33.68], [1.9, 5.89, 33.01], [1.9, 4.11, 31.42], [3.8, 5.9, 30.73], [1.91, 4.05, 28.65], [3.8, 5.77, 27.91], [5.7, 4.1, 41.35], [0.0, 5.89, 40.8], [5.7, 4.1, 38.63], [0.0, 5.89, 38.02], [0.0, 4.1, 36.43], [5.7, 5.89, 35.76], [0.0, 4.1, 33.68], [5.7, 5.89, 33.01], [5.69, 4.11, 31.42], [0.0, 5.9, 30.75], [5.68, 4.05, 28.65], [7.59, 5.73, 27.98], [1.9, 7.68, 41.35], [3.8, 9.47, 40.8], [1.9, 7.68, 38.63], [3.8, 9.47, 38.02], [3.8, 7.68, 36.43], [1.9, 9.47, 35.76], [3.8, 7.68, 33.68], [1.9, 9.47, 33.01], [1.9, 7.66, 31.4], [3.8, 9.46, 30.92], [1.87, 7.65, 28.03], [3.8, 9.45, 28.4], [5.7, 7.68, 41.35], [0.0, 9.47, 40.8], [5.7, 7.68, 38.63], [0.0, 9.47, 38.02], [0.0, 7.68, 36.43], [5.7, 9.47, 35.76], [0.0, 7.68, 33.68], [5.7, 9.47, 33.01], [5.7, 7.66, 31.4], [0.0, 9.45, 30.91], [5.73, 7.65, 28.04], [0.0, 9.48, 28.38]], "relaxed_positions_A": [[5.9, 8.11, 6.66], [1.69, 8.11, 6.65], [3.79, 9.57, 6.86], [7.59, 9.23, 6.99], [1.48, 0.01, 7.21], [6.12, 0.01, 7.21], [1.92, 6.7, 8.62], [5.67, 6.7, 8.62], [1.8, 1.2, 8.81], [5.79, 1.2, 8.81], [3.79, 8.3, 8.68], [0.0, 5.51, 8.76], [0.0, 2.12, 8.74], [3.8, 0.72, 8.49], [0.0, 8.55, 8.81], [3.8, 5.18, 8.73], [1.58, 10.7, 10.31], [2.26, 2.7, 10.18], [5.34, 2.7, 10.17], [6.01, 10.7, 10.32], [7.59, 4.04, 10.48], [3.8, 9.26, 10.72], [7.59, 9.32, 10.7], [3.79, 4.1, 10.5], [6.01, 8.07, 10.99], [5.35, 5.36, 11.0], [2.24, 5.36, 11.0], [1.58, 8.07, 10.99], [5.69, 1.34, 12.52], [1.9, 1.34, 12.52], [5.69, 6.71, 12.52], [1.9, 6.71, 12.52], [7.59, 2.68, 12.52], [3.8, 10.74, 12.52], [3.8, 7.57, 12.52], [0.0, 5.85, 12.52], [3.8, 3.16, 12.52], [0.0, 10.26, 12.52], [5.35, 5.37, 14.08], [6.03, 8.05, 14.08], [1.56, 8.05, 14.08], [2.24, 5.37, 14.08], [3.8, 9.39, 14.42], [0.0, 4.03, 14.42], [3.8, 4.03, 14.42], [0.0, 9.39, 14.42], [2.24, 2.68, 14.76], [1.56, 10.74, 14.76], [6.03, 10.74, 14.76], [5.35, 2.68, 14.76], [1.9, 6.71, 16.32], [5.69, 6.71, 16.32], [1.9, 1.34, 16.32], [5.69, 1.34, 16.32], [3.8, 8.05, 16.32], [0.0, 5.37, 16.32], [0.0, 2.2, 16.32], [3.8, 0.48, 16.32], [0.0, 8.53, 16.32], [3.8, 4.89, 16.32], [1.56, 0.0, 17.88], [2.24, 2.68, 17.88], [5.35, 2.68, 17.88], [6.03, 0.0, 17.88], [0.0, 4.03, 18.22], [3.8, 9.39, 18.22], [0.0, 9.39, 18.22], [3.8, 4.03, 18.22], [6.03, 8.05, 18.56], [5.35, 5.37, 18.56], [2.24, 5.37, 18.56], [1.56, 8.05, 18.56], [5.67, 1.41, 20.1], [1.92, 1.41, 20.1], [5.71, 6.67, 20.11], [1.88, 6.67, 20.11], [7.59, 2.71, 20.14], [3.8, 0.01, 20.11], [3.8, 7.56, 20.1], [0.0, 5.85, 20.08], [3.8, 3.18, 20.13], [-0.0, 10.25, 20.14], [5.36, 5.36, 21.65], [6.04, 8.05, 21.65], [1.55, 8.05, 21.65], [2.24, 5.36, 21.65], [3.8, 9.21, 21.87], [-0.0, 4.06, 22.15], [3.8, 4.1, 22.14], [0.0, 9.32, 21.98], [2.22, 2.72, 22.38], [1.61, 10.71, 22.36], [5.98, 10.71, 22.36], [5.37, 2.72, 22.38], [1.93, 6.65, 24.04], [5.66, 6.65, 24.04], [1.81, 1.29, 23.79], [5.78, 1.29, 23.79], [3.8, 8.21, 23.9], [7.59, 5.49, 23.88], [0.0, 2.18, 23.91], [3.8, 1.01, 24.2], [7.59, 8.53, 23.91], [3.8, 5.12, 23.91], [1.5, -0.01, 25.35], [6.1, -0.01, 25.35], [3.8, 9.75, 25.65], [0.0, 9.38, 25.73], [5.86, 8.06, 26.08], [1.74, 8.06, 26.08], [1.9, 0.57, 41.54], [3.8, 2.36, 40.99], [1.9, 0.57, 38.82], [3.8, 2.36, 38.21], [3.8, 0.57, 36.62], [1.9, 2.36, 35.95], [3.8, 0.57, 33.87], [1.9, 2.36, 33.2], [1.9, 0.58, 31.59], [3.8, 2.36, 31.0], [1.9, 0.57, 28.83], [3.8, 2.32, 28.19], [5.69, 0.57, 41.54], [-0.0, 2.36, 40.99], [5.7, 0.57, 38.82], [0.0, 2.36, 38.21], [0.0, 0.57, 36.62], [5.69, 2.36, 35.95], [0.0, 0.57, 33.87], [5.69, 2.36, 33.2], [5.7, 0.58, 31.59], [0.0, 2.37, 31.01], [5.7, 0.57, 28.83], [7.59, 2.34, 28.24], [1.9, 4.15, 41.54], [3.8, 5.94, 40.99], [1.9, 4.15, 38.82], [3.8, 5.94, 38.21], [3.8, 4.15, 36.62], [1.9, 5.94, 35.95], [3.8, 4.15, 33.87], [1.9, 5.94, 33.2], [1.9, 4.16, 31.58], [3.8, 5.92, 30.86], [1.91, 4.1, 28.83], [3.8, 5.82, 28.07], [5.69, 4.15, 41.54], [-0.0, 5.94, 40.99], [5.7, 4.15, 38.82], [0.0, 5.94, 38.21], [0.0, 4.15, 36.62], [5.69, 5.94, 35.95], [0.0, 4.15, 33.87], [5.69, 5.94, 33.2], [5.69, 4.16, 31.58], [0.0, 5.92, 30.88], [5.68, 4.1, 28.83], [7.59, 5.79, 28.12], [1.9, 7.73, 41.54], [3.8, 9.52, 40.99], [1.9, 7.73, 38.82], [3.8, 9.52, 38.21], [3.8, 7.73, 36.62], [1.9, 9.52, 35.95], [3.8, 7.73, 33.87], [1.9, 9.52, 33.2], [1.9, 7.71, 31.57], [3.8, 9.54, 31.08], [1.87, 7.67, 28.07], [3.8, 9.44, 28.51], [5.69, 7.73, 41.54], [-0.0, 9.52, 40.99], [5.7, 7.73, 38.82], [0.0, 9.52, 38.21], [0.0, 7.73, 36.62], [5.69, 9.52, 35.95], [0.0, 7.73, 33.87], [5.69, 9.52, 33.2], [5.7, 7.71, 31.57], [0.0, 9.53, 31.05], [5.72, 7.67, 28.08], [0.0, 9.49, 28.45]], "largest_force_eV_per_A": 0.028}, "notes_on_the_results": {"warnings": ["La₂Hf₂O₇'s bare levels, and so the dipole, are those of its partly filled plane, and may be far from a real surface's. So may the line-up, where the crystals hardly bond."]}, "run_times": ["structure search with the learned potential PET-MAD and D3 (182 atoms): 540 s on 16 vCPUs (AMD EPYC).", "r²SCAN+rVV10 potentials and edges of a bulk crystal in our DFT code (22 atoms): 9 s on 16 vCPUs (AMD EPYC).", "HSE06 band edges of a bulk crystal in our DFT code (22 atoms): 20 s on 60 vCPUs (AMD EPYC).", "r²SCAN+rVV10 relaxation of a slab in our DFT code, 3 runs (72 to 182 atoms): 40 to 761 s each on 16 vCPUs (AMD EPYC, Intel Xeon).", "r²SCAN+rVV10 single point of a slab in our DFT code (182 atoms): 275 s on 60 vCPUs (Intel Xeon).", "r²SCAN+rVV10 single point of a slab in our DFT code, 2 runs (72 to 110 atoms): 53 to 152 s each on 16 vCPUs (AMD EPYC, Intel Xeon)."]}